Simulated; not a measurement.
{"formula": "Rb2HgF5", "space_group": "C2/c", "property": "effective masses", "method": {"name": "r²SCAN without spin–orbit coupling or phonons, as the bare bands' conductivity masses, averaged over each edge's carriers at 300 K", "program": "The DFT code and BoltzTraP2 26.3.1"}, "notes": ["A carrier's mass is the harmonic mean over directions.", "The distance to the next band is the least at one k-point, among the states within 0.1 eV of the edge.", "The masses are averaged over magnetic domains.", "Spin–orbit coupling on its heavy atoms can change the masses markedly.", "The moments are held in their order, which a real crystal may have lost at 300 K. Another order, even of nearly the same energy, can halve or double a heavy mass.", "Values are capped at 50 mₑ. A heavier mass is only rough, and the interpolation's noise can make it far too light.", "The remaining notes are on the crystal's structure and ground state.", "r²SCAN can choose the wrong magnetic order, or give one to a crystal that really has none."], "caution": "Some of these results are doubtful; see the notes after them.", "values": {"electron_mass_mₑ": "over 50", "electron_masses_by_direction_mₑ": {"along a": 25, "along b": "over 50", "normal to the ab plane": "over 50"}, "electron_density_of_states_mass_mₑ": 18, "effective_density_of_conduction_states_at_300_K_per_cm3": 2e+21, "distance_to_the_next_conduction_band_of_its_spin_eV": 0.0, "hole_mass_mₑ": 2.2, "hole_masses_by_direction_mₑ": {"along c": 0.73, "normal to the bc plane": "over 50", "along b": "over 50"}, "hole_density_of_states_mass_mₑ": 7.6, "effective_density_of_valence_states_at_300_K_per_cm3": 5.3e+20, "distance_to_the_next_valence_band_of_its_spin_eV": 0.22}, "structure": {"cell": {"a": 12.609, "b": 6.118, "c": 9.027, "beta": 110.01}, "sites": [["Rb", "8f", 0.1635, 0.459, 0.3314], ["Hg", "4a", 0, 0, 0], ["F", "4e", 0, 0.1298, 0.25], ["F", "8f", 0.1234, 0.2438, 0.5902], ["F", "8f", 0.1321, 0.2193, 0.0354]], "relaxed_in": "r²SCAN", "starting_structure": "a guess, made by putting other elements into another crystal's structure, and relaxing or resizing it with learned potentials"}, "ground_state": {"method": "r²SCAN", "program": "dft", "energy_above_hull_meV_per_atom": 0, "magnetic_order": "antiferromagnetic"}, "notes_on_the_results": {"notes": ["Electrons: 25.1 mₑ along a, 94 along b and 1000 normal to the ab plane, with a harmonic mean of 58. Their density-of-states mass, with all bands and valleys, is 18.4 mₑ. At the edge's own wavevector, the next band of its spin lies 0.04 eV higher. Among the states within 0.1 eV of the edge, that vertical distance falls to zero.", "Holes: 0.73 mₑ along c, 4800 normal to the bc plane and 6800 along b, with a harmonic mean of 2.20. Their density-of-states mass, with all bands and valleys, is 7.60 mₑ. At the edge's own wavevector, the next band of its spin lies 0.23 eV lower. Among the states within 0.1 eV of the edge, that vertical distance falls to about 0.22 eV.", "The gap of these bands, 0.36 eV, is well under HSE06's, 1.51, so their edges may be other states than the real ones, or have other shapes.", "The magnetic cell is twice as large as the crystal's primitive cell. That folds the bands, so the next band can be the same one, brought from another wavevector.", "The remaining notes are on the crystal's structure and ground state.", "The ground state's band edges weren't searched for again with spin–orbit coupling, so its gap with that may be too wide.", "In r²SCAN, a gap as narrow as this crystal's is often half the real one, or less."], "on_the_method": {"known_error": "We have no test on magnets or on bands as narrow as its electrons', whose masses depend strongly on the functional, and whose real carriers often hop as small polarons."}}, "run_times": {"this_property": ["r²SCAN single point with band energies, 6 runs (32 atoms, 72 k-points, spin-polarised): from 29 s (bands at 1 k-point) to 3.5 min (bands at 271 k-points) on 16 vCPUs, summing to 13 min.", "BoltzTraP2, band interpolation and Boltzmann transport (32 atoms, 8 bands, 578 irreducible k-points): 6 s on 4 vCPUs (AMD EPYC).", "Together these used 3.5 vCPU-hours."]}}